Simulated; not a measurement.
{"subject": "Diffusion of F as an interstitial along the (211) twin boundary of MoSi2 (C11b)", "series": ["Interstitials diffusing along the (211) twin boundary of MoSi2 (C11b), in which the moving element changes", "Diffusion of F as an interstitial along grain boundaries of MoSi2 (C11b), in which the boundary changes"], "method": "Plane-wave PAW r²SCAN, at a cutoff of 570 eV, with no spin–orbit coupling, zero-point energy, tunnelling or entropy. The periodic cell has 162 sites and one defect, 8.4 Å from its images. Its size is fixed, as are the atoms at its second boundary, 12.9 Å away. The perfect crystal's cell has 81 sites, and meshes that are about as dense. The perfect crystal's lowest form was also relaxed in r²SCAN in a cell of 432 sites. That changes its lowest energy by -0.17 eV in r²SCAN, -0.16 eV in PBEsol and -0.16 eV in RPBE, and the segregation energies count from there. The perfect crystal's barriers are still the smaller cell's. A learned potential proposed the defect's forms and the hops between them, some of several atoms at once, within about 4.5 Å of the boundary. An optimiser of ours then relaxed on r²SCAN's forces the forms that might be lowest, and the forms and saddles of the lowest routes, aiming at 0.03 eV/Å, on 4 k-points and with a Gaussian smearing of 0.25 eV. Those runs had no spin. Hops in which atoms pass from site to site in a ring round the cell, or that take an antisite about half its width from the rest of the defect, were left out. Each relaxed hop was traced from end to end, in steps that move no atom by more than about 1 Å, so a short one may have no points but its ends and its top. No frequencies were calculated. Each energy is a single point on 27 k-points, with a search for lower electronic states, extrapolated from a smearing of 0.15 eV. There the program solves a few k-points and interpolates to the rest, and the search's trials take a coarser mesh. The other methods are such single points on r²SCAN's deciding structures, on 27 k-points, scaled to their own volume of MoSi2: PBEsol (510 eV, lengths × 0.9978) and RPBE (510 eV, lengths × 1.0101). Lengths, charges and moments are r²SCAN's. A route is a chain of hops that carries F on without end, at least partly along the named direction, and its migration barrier is its highest point over that defect's lowest form. Each migration barrier counts from the lowest state in its own cell, so where the boundary binds the mover it can have a higher one than the crystal and still carry more.", "known_errors": "In random cases without a gap, a second search, twice as hard and on another potential, changed the easiest direction's value by 0.03 eV on average (2% of the mean value), and by over 0.1 eV in 4 of 32, and the other direction's by 0.02 eV on average (1% of the mean value), and by over 0.1 eV in 3 of 32. In tests, mostly of metals' grain boundaries, a new search in a cell of about twice the area changed the easiest direction's value by 0.15 eV on average (8% of the mean value), and by over 0.1 eV in 7 of 12, and the other direction's by 0.13 eV on average (6% of the mean value), and by over 0.1 eV in 3 of 11. One ordered boundary or interface at 0 K isn't a real one, which is more disordered and has many routes. In MoSi2 and WSi2 a defect's energy can converge slowly with the cell's size. So a weak binding's sign may differ at a lower coverage. ", "lab_check": "Too few measurements could be compared to pass or fail our migration barriers in conducting compounds. The mean error of r²SCAN was 1.56 eV for 3 loosely measured activation energies of guests in films of TiN (205% of their size, with all of ours too high). Such measurements disagree widely, and a film may have open gaps between its grains.", "clean_boundary": {"method": "r²SCAN", "crystal": "C11b", "disorientation_deg": 42.11, "energy_J_m2": 1.551, "excess_volume_A": 0.22, "work_of_separation_J_m2": 3.24, "roomiest_hole_radius_A": 2.23, "roomiest_hole_radius_in_the_bulk_A": 1.73, "repeat_in_coincidence_cells": 1, "found_by": "A search of 886 trials on interatomic potentials, ranked by the learned PET-MAD, varied the grains' slide, the boundary's number of atoms and its repeat, at the crystal's composition. r²SCAN relaxed the lowest candidates, and this is the lowest of those that ended soundly, or the simplest that ties with it."}, "in_the_perfect_crystal": [{"defect": "F as an interstitial", "searched": {"PET-MAD": {"starts": 26, "forms": 2, "paths": 43}, "r²SCAN": {"forms": 2, "paths": 2}}, "forms": [{"form": "A", "F": {"neighbours_A": {"Si": [1.57]}, "next_atom_beyond_those_A": 1.97, "Voronoi_volume_A3": 10.6, "Bader_charge_e": -0.98}, "over_the_lowest_form_eV": {"r²SCAN": 0.0}}, {"form": "B", "F": {"neighbours_A": {"Si": [1.68]}, "next_atom_beyond_those_A": 2.13, "Voronoi_volume_A3": 10.2, "Bader_charge_e": -0.97}, "over_the_lowest_form_eV": {"r²SCAN": 0.08}}], "main_hops": [{"hop": 1, "between_forms": ["A", "B"], "atoms_that_move_A": [["F", 2.01]], "F_at_the_top": {"neighbours_A": {"Si": [1.67, 1.88], "Mo": [2.1]}, "next_atom_beyond_those_A": 2.51, "Voronoi_volume_A3": 10.1, "Bader_charge_e": -1.04}, "top_over_its_two_ends_eV": {"r²SCAN": [0.47, 0.39]}, "top_over_the_lowest_form_eV": {"r²SCAN": 0.47}}], "lowest_route_in_any_direction": {"hops_in_a_repeat": 2, "repeat_A": 3.2, "highest_hop": 1, "migration_barrier_eV": {"r²SCAN": 0.47, "PBEsol": 0.24, "RPBE": 0.29}}}], "at_the_boundary": [{"defect": "F as an interstitial", "searched": {"PET-MAD": {"starts": 108, "forms": 32, "paths": 429}, "r²SCAN": {"forms": 5, "paths": 7, "further_tops_looked_at": 52}}, "forms": [{"form": "A", "F": {"height_A": 0.83, "neighbours_A": {"Si": [1.69]}, "next_atom_beyond_those_A": 2.15, "Voronoi_volume_A3": 12.0, "Bader_charge_e": -0.94}, "atoms_between_sites": ["F", "Si"], "host_atoms_well_off_their_sites": 1, "over_the_lowest_form_eV": {"r²SCAN": 0.0}}, {"form": "B", "F": {"height_A": 0.39, "neighbours_A": {"Si": [1.77, 1.8]}, "next_atom_beyond_those_A": 2.52, "Voronoi_volume_A3": 11.8, "Bader_charge_e": -1.02}, "atoms_between_sites": ["F", "Si"], "host_atoms_well_off_their_sites": 1, "over_the_lowest_form_eV": {"r²SCAN": 0.38}}], "main_hops": [{"hop": 1, "between_forms": ["B", "A"], "atoms_that_move_A": [["F", 2.68], ["Si", 1.11]], "F_at_the_top": {"height_A": 1.0, "neighbours_A": {"Si": [1.78, 2.15], "Mo": [2.06]}, "next_atom_beyond_those_A": 2.56, "Voronoi_volume_A3": 12.2, "Bader_charge_e": -0.95}, "top_over_its_two_ends_eV": {"r²SCAN": [0.69, 1.07]}, "top_over_the_lowest_form_eV": {"r²SCAN": 1.07}}, {"hop": 2, "between_forms": ["A", "B"], "atoms_that_move_A": [["F", 2.71], ["Si", 0.9], ["Si", 0.84]], "F_at_the_top": {"height_A": 1.06, "neighbours_A": {"Si": [1.73]}, "next_atom_beyond_those_A": 2.14, "Voronoi_volume_A3": 12.8, "Bader_charge_e": -0.95}, "top_over_its_two_ends_eV": {"r²SCAN": [1.1, 0.73]}, "top_over_the_lowest_form_eV": {"r²SCAN": 1.1}}], "lowest_route_along_[1-20]": {"hops_in_a_repeat": 2, "repeat_A": {"[1-20]": 2.15, "[21-5]": 3.97}, "highest_hop": 2, "migration_barrier_eV": {"r²SCAN": 1.1, "PBEsol": 1.17, "RPBE": 1.03}}, "lowest_route_along_[21-5]": {"hops_in_a_repeat": 2, "repeat_A": {"[1-20]": 2.15, "[21-5]": 3.97}, "highest_hop": 2, "migration_barrier_eV": {"r²SCAN": 1.1, "PBEsol": 1.17, "RPBE": 1.03}}}], "result": {"in the perfect crystal": {"migration_barrier_eV": {"r²SCAN": 0.47, "PBEsol": 0.24, "RPBE": 0.29}}, "along [1-20]": {"migration_barrier_eV": {"r²SCAN": 1.1, "PBEsol": 1.17, "RPBE": 1.03}}, "along [21-5]": {"migration_barrier_eV": {"r²SCAN": 1.1, "PBEsol": 1.17, "RPBE": 1.03}}, "segregation_energy_eV_negative_if_bound": {"r²SCAN": -2.89, "PBEsol": -2.96, "RPBE": -2.82}, "easiest_top_over_the_lowest_state_in_the_perfect_crystal_eV": {"r²SCAN": -1.79, "PBEsol": -1.79, "RPBE": -1.79}, "easiest_direction_less_the_perfect_crystal_eV": {"r²SCAN": 0.64, "PBEsol": 0.94, "RPBE": 0.74}, "agreement": "The methods agree on the sign. In r²SCAN, PBEsol and RPBE the migration barrier is higher along the boundary. They span 0.30 eV, or 32% of the largest.", "with_the_segregation_energy_counted": {"about": "That difference plus the segregation energy is the change in the activation energy of the flux that this defect carries, while it's dilute and in equilibrium with the perfect crystal. A strongly bound one soon fills its sites, and then gains less. Another defect may carry more.", "easiest_direction_less_the_perfect_crystal_eV": {"r²SCAN": -2.25, "PBEsol": -2.03, "RPBE": -2.08}, "agreement": "The methods agree on the sign. In r²SCAN, PBEsol and RPBE that flux has a lower activation energy along the boundary. They span 0.22 eV, or 10% of the largest."}, "log10_rates": {"about": "The common logarithm of (kT/h) exp(−E/kT), per second, with that migration barrier as E. The prefactor is assumed, and entropies and correlation are left out, so it may be off by a few powers of ten. It's for a defect that is already there.", "at_100_C": {"easiest direction": {"r²SCAN": -2.0, "PBEsol": -2.9, "RPBE": -1.0, "spread": 1.9}, "perfect crystal": {"r²SCAN": 6.5, "PBEsol": 9.6, "RPBE": 9.0, "spread": 3.1}}, "at_400_C": {"easiest direction": {"r²SCAN": 4.9, "PBEsol": 4.4, "RPBE": 5.4, "spread": 1.0}, "perfect crystal": {"r²SCAN": 9.6, "PBEsol": 11.4, "RPBE": 11.0, "spread": 1.8}}}}, "structures": {"of": "F as an interstitial, at the boundary, relaxed in r²SCAN", "cell_A": [[9.3072, 3.9741, 0.0], [-2.8638, 7.9482, 0.0], [0.0, 0.0, 25.7905]], "boundary_at_z_A": 12.9, "symbols": "Si Si Mo Si Mo Si Si Mo Si Si Si Mo Si Mo Si Si Mo Si Si Si Mo Si Mo Si Si Mo Si Si Mo Si Si Mo Si Si Mo Si Si Mo Si Si Mo Si Si Mo Si Si Mo Si Si Si Mo Si Mo Si Si Mo Si Si Mo Si Si Mo Si Si Mo Si Si Mo Si Si Mo Si Si Mo Si Si Mo Si Si Mo Si Si Mo Si Si Mo Si Si Mo Si Si Mo Si Si Si Mo Si Mo Si Si Mo Si Si Mo Si Si Mo Si Si Mo Si Si Mo Si Si Mo Si Si Mo Si Si Mo Si Si Mo Si Si Mo Si Si Mo Si Si Mo Si Si Mo Si Si Si Mo Si Mo Si Si Mo Si Si Mo Si Si Mo Si Si Mo Si Si Mo Si Si Mo Si F", "lowest_form_A": [[2.42, 1.41, 0.0], [4.62, 0.12, 0.0], [2.23, -1.09, 0.0], [4.27, -2.28, 1.23], [6.46, -0.9, 1.56], [1.44, 0.48, 1.99], [1.44, 0.48, 23.8], [6.46, -0.9, 24.23], [4.27, -2.28, 24.56], [4.56, 5.38, 0.0], [6.77, 4.1, 0.0], [4.38, 2.89, 0.0], [6.42, 1.69, 1.23], [8.61, 3.08, 1.56], [3.59, 4.45, 1.99], [3.59, 4.45, 23.8], [8.61, 3.08, 24.23], [6.42, 1.69, 24.56], [6.71, 9.36, 0.0], [8.92, 8.07, 0.0], [6.52, 6.86, 0.0], [8.56, 5.66, 1.23], [10.75, 7.05, 1.56], [5.74, 8.43, 1.99], [5.74, 8.43, 23.8], [10.75, 7.05, 24.23], [8.56, 5.66, 24.56], [3.62, 1.92, 2.43], [3.57, -0.65, 2.94], [5.7, 0.74, 3.42], [5.74, -1.79, 3.84], [0.72, -0.4, 4.32], [2.86, 1.01, 4.81], [2.88, -1.53, 5.24], [5.02, -0.13, 5.74], [5.02, -2.71, 6.2], [2.15, 2.7, 6.66], [2.16, 0.13, 7.13], [4.3, 1.52, 7.59], [4.31, -1.02, 8.04], [6.44, 0.39, 8.56], [1.43, 1.79, 9.0], [1.42, -0.76, 9.42], [3.59, 0.64, 9.94], [3.59, -1.98, 10.38], [5.76, -0.5, 10.89], [0.69, 0.9, 11.25], [2.85, 2.27, 11.72], [4.82, -1.45, 12.92], [2.78, -0.32, 12.09], [4.97, 1.09, 12.85], [2.93, 2.35, 14.17], [0.67, 0.88, 14.49], [5.66, -0.47, 14.91], [3.56, -1.95, 15.4], [3.59, 0.69, 15.94], [1.43, -0.76, 16.34], [1.41, 1.79, 16.77], [6.43, 0.39, 17.25], [4.29, -1.02, 17.76], [4.28, 1.53, 18.18], [2.13, 0.13, 18.67], [2.14, 2.71, 19.13], [5.0, -2.71, 19.59], [5.01, -0.13, 20.06], [2.86, -1.52, 20.55], [2.85, 1.01, 20.98], [0.71, -0.4, 21.47], [5.73, -1.79, 21.95], [5.7, 0.74, 22.38], [3.57, -0.65, 22.85], [3.61, 1.92, 23.35], [5.76, 5.89, 2.44], [5.72, 3.32, 2.94], [7.85, 4.71, 3.42], [7.88, 2.18, 3.84], [2.87, 3.58, 4.32], [5.01, 4.99, 4.82], [5.02, 2.45, 5.24], [7.16, 3.84, 5.74], [7.16, 1.26, 6.2], [4.3, 6.68, 6.67], [4.3, 4.1, 7.13], [6.44, 5.49, 7.63], [6.45, 2.96, 8.06], [8.59, 4.37, 8.54], [3.58, 5.75, 9.03], [3.61, 3.22, 9.47], [5.74, 4.62, 9.93], [5.7, 2.05, 10.44], [7.87, 3.49, 10.89], [2.86, 4.85, 11.31], [5.06, 6.25, 11.67], [6.9, 2.56, 12.89], [4.69, 3.83, 12.9], [7.07, 5.06, 12.89], [5.02, 6.24, 14.13], [2.85, 4.85, 14.49], [7.83, 3.5, 14.91], [5.68, 2.06, 15.37], [5.73, 4.63, 15.86], [3.6, 3.24, 16.37], [3.56, 5.76, 16.76], [8.58, 4.37, 17.23], [6.44, 2.96, 17.74], [6.43, 5.5, 18.17], [4.29, 4.11, 18.67], [4.29, 6.68, 19.13], [7.15, 1.26, 19.59], [7.16, 3.85, 20.05], [5.02, 2.45, 20.56], [5.0, 4.99, 20.98], [2.86, 3.58, 21.47], [7.88, 2.18, 21.95], [7.85, 4.71, 22.37], [5.72, 3.32, 22.85], [5.76, 5.89, 23.35], [7.91, 9.87, 2.44], [7.87, 7.29, 2.94], [10.0, 8.69, 3.42], [10.03, 6.16, 3.84], [5.01, 7.55, 4.32], [7.16, 8.96, 4.82], [7.17, 6.42, 5.24], [9.31, 7.82, 5.74], [9.31, 5.24, 6.2], [6.44, 10.65, 6.66], [6.44, 8.07, 7.13], [8.59, 9.46, 7.62], [8.6, 6.93, 8.06], [10.75, 8.33, 8.53], [5.72, 9.73, 9.03], [5.75, 7.21, 9.46], [7.88, 8.61, 9.93], [7.83, 6.03, 10.42], [10.02, 7.46, 10.88], [5.01, 8.84, 11.32], [7.17, 10.24, 11.71], [9.07, 6.52, 12.87], [6.84, 7.79, 12.9], [9.25, 8.98, 12.83], [7.01, 10.12, 14.12], [4.94, 8.8, 14.48], [10.0, 7.45, 14.89], [7.82, 6.04, 15.34], [7.87, 8.6, 15.85], [5.73, 7.2, 16.34], [5.7, 9.73, 16.76], [10.72, 8.34, 17.24], [8.58, 6.93, 17.74], [8.57, 9.47, 18.16], [6.43, 8.08, 18.66], [6.44, 10.66, 19.12], [9.3, 5.24, 19.59], [9.3, 7.82, 20.05], [7.16, 6.43, 20.55], [7.15, 8.96, 20.97], [5.01, 7.56, 21.47], [10.03, 6.16, 21.95], [10.0, 8.69, 22.37], [7.86, 7.3, 22.85], [7.91, 9.87, 23.35], [-0.47, 7.8, 13.72]], "top_of_the_easiest_route_A": [[2.42, 1.41, 0.0], [4.62, 0.12, 0.0], [2.23, -1.09, 0.0], [4.27, -2.28, 1.23], [6.46, -0.9, 1.56], [1.44, 0.48, 1.99], [1.44, 0.48, 23.8], [6.46, -0.9, 24.23], [4.27, -2.28, 24.56], [4.56, 5.38, 0.0], [6.77, 4.1, 0.0], [4.38, 2.89, 0.0], [6.42, 1.69, 1.23], [8.61, 3.08, 1.56], [3.59, 4.45, 1.99], [3.59, 4.45, 23.8], [8.61, 3.08, 24.23], [6.42, 1.69, 24.56], [6.71, 9.36, 0.0], [8.92, 8.07, 0.0], [6.52, 6.86, 0.0], [8.56, 5.66, 1.23], [10.75, 7.05, 1.56], [5.74, 8.43, 1.99], [5.74, 8.43, 23.8], [10.75, 7.05, 24.23], [8.56, 5.66, 24.56], [3.62, 1.92, 2.43], [3.58, -0.66, 2.94], [5.71, 0.74, 3.41], [5.74, -1.8, 3.83], [0.73, -0.4, 4.32], [2.87, 1.01, 4.81], [2.88, -1.53, 5.23], [5.03, -0.14, 5.73], [5.03, -2.72, 6.19], [2.16, 2.7, 6.65], [2.16, 0.12, 7.12], [4.32, 1.5, 7.58], [4.32, -1.03, 8.04], [6.47, 0.38, 8.53], [1.44, 1.77, 9.0], [1.46, -0.77, 9.43], [3.62, 0.61, 9.91], [3.57, -1.95, 10.4], [5.78, -0.53, 10.85], [0.73, 0.87, 11.27], [2.9, 2.23, 11.62], [4.83, -1.44, 12.9], [2.78, -0.24, 12.24], [5.05, 1.08, 12.76], [3.79, 2.68, 14.24], [0.49, 0.91, 14.51], [5.7, -0.47, 14.91], [3.52, -1.9, 15.34], [3.6, 0.64, 15.95], [1.43, -0.71, 16.3], [1.37, 1.79, 16.77], [6.44, 0.4, 17.27], [4.28, -1.0, 17.73], [4.28, 1.52, 18.21], [2.11, 0.14, 18.67], [2.11, 2.71, 19.14], [4.98, -2.7, 19.6], [5.0, -0.13, 20.07], [2.85, -1.52, 20.55], [2.84, 1.02, 20.98], [0.7, -0.39, 21.47], [5.72, -1.79, 21.96], [5.7, 0.74, 22.38], [3.56, -0.65, 22.86], [3.61, 1.92, 23.36], [5.77, 5.89, 2.43], [5.73, 3.32, 2.94], [7.86, 4.71, 3.41], [7.89, 2.18, 3.83], [2.88, 3.57, 4.32], [5.02, 4.98, 4.81], [5.04, 2.44, 5.23], [7.18, 3.84, 5.74], [7.18, 1.26, 6.19], [4.32, 6.67, 6.66], [4.32, 4.09, 7.12], [6.46, 5.49, 7.61], [6.47, 2.95, 8.05], [8.6, 4.36, 8.54], [3.6, 5.74, 9.02], [3.61, 3.2, 9.41], [5.74, 4.6, 9.96], [5.74, 2.03, 10.41], [7.91, 3.48, 10.87], [2.87, 4.84, 11.3], [5.07, 6.29, 11.69], [7.01, 2.55, 12.89], [4.89, 3.79, 12.37], [7.08, 5.05, 12.86], [5.02, 6.23, 14.12], [2.83, 4.9, 14.52], [7.81, 3.49, 14.92], [5.78, 2.02, 15.45], [5.7, 4.61, 15.87], [3.48, 3.24, 16.47], [3.55, 5.78, 16.78], [8.55, 4.37, 17.26], [6.42, 2.96, 17.77], [6.41, 5.5, 18.17], [4.27, 4.11, 18.68], [4.28, 6.68, 19.14], [7.15, 1.27, 19.6], [7.14, 3.85, 20.07], [5.0, 2.45, 20.57], [5.0, 5.0, 20.99], [2.85, 3.58, 21.48], [7.87, 2.19, 21.96], [7.84, 4.72, 22.38], [5.71, 3.32, 22.86], [5.76, 5.9, 23.36], [7.92, 9.86, 2.43], [7.87, 7.29, 2.94], [10.01, 8.68, 3.41], [10.04, 6.15, 3.83], [5.02, 7.55, 4.32], [7.16, 8.96, 4.81], [7.18, 6.42, 5.24], [9.32, 7.81, 5.73], [9.32, 5.23, 6.19], [6.46, 10.65, 6.66], [6.46, 8.06, 7.13], [8.6, 9.45, 7.61], [8.61, 6.92, 8.05], [10.77, 8.32, 8.53], [5.74, 9.72, 9.03], [5.78, 7.2, 9.46], [7.91, 8.59, 9.91], [7.86, 6.02, 10.44], [10.04, 7.45, 10.88], [5.03, 8.83, 11.31], [7.2, 10.22, 11.7], [9.06, 6.55, 12.86], [6.87, 7.82, 12.98], [9.26, 9.04, 12.82], [7.16, 10.29, 14.11], [4.97, 8.83, 14.49], [9.96, 7.5, 14.92], [7.79, 6.04, 15.38], [7.85, 8.61, 15.84], [5.72, 7.21, 16.34], [5.71, 9.74, 16.77], [10.7, 8.36, 17.27], [8.56, 6.94, 17.74], [8.55, 9.49, 18.16], [6.42, 8.08, 18.66], [6.42, 10.66, 19.13], [9.28, 5.25, 19.59], [9.29, 7.83, 20.06], [7.15, 6.43, 20.55], [7.14, 8.97, 20.98], [5.0, 7.56, 21.48], [10.02, 6.16, 21.95], [9.99, 8.69, 22.38], [7.86, 7.3, 22.86], [7.9, 9.87, 23.35], [-0.46, 9.63, 13.96]]}, "notes_on_the_results": {"doubts": ["For F as an interstitial, at the boundary: its lowest form also has Si of the clean cell over 0.7 Å from any site, as when the guest pushes an atom aside or takes its place."]}, "run_times": ["search for forms and paths on the learned potential PET-MAD, 2 runs (163 atoms): 84 to 2,552 s each on 16 vCPUs (AMD EPYC, AMD EPYC 9755).", "r²SCAN relaxations of forms, paths and saddles in the DFT code, 20 runs (163 atoms): 10 to 172 s each on one H100.", "force constants on the learned potential PET-MAD, from which DFT's optimiser starts, 12 runs (163 atoms): 47 to 171 s each on 8 vCPUs (AMD EPYC, AMD EPYC 9755, Intel Xeon).", "search for forms and paths on the learned potential PET-MAD, 24 runs (82 to 163 atoms): 2 to 2,242 s each on 8 vCPUs (AMD EPYC, AMD EPYC 9755, Intel Xeon).", "r²SCAN relaxations of forms, paths and saddles in the DFT code, 5 runs (82 to 163 atoms): 251 to 4,400 s each on 8 vCPUs (AMD EPYC 9755, Intel Xeon).", "r²SCAN single point, with a search for lower electronic states, in the DFT code, 6 runs (163 to 433 atoms): 38 to 85 s each on one H100.", "PBEsol stresses of the perfect crystal, for its lattice, in the DFT code (3 atoms): 20 s on 16 vCPUs (AMD EPYC).", "PBEsol single point, with a search for lower electronic states, in the DFT code, 5 runs (163 to 433 atoms): 21 to 42 s each on one H100.", "RPBE stresses of the perfect crystal, for its lattice, in the DFT code (3 atoms): 19 s on 16 vCPUs (AMD EPYC).", "RPBE single point, with a search for lower electronic states, in the DFT code, 5 runs (163 to 433 atoms): 22 to 42 s each on one H100.", "r²SCAN single point, with a search for lower electronic states, in the DFT code (162 atoms): 589 s on 16 vCPUs (Intel Xeon).", "PBEsol single point, with a search for lower electronic states, in the DFT code (162 atoms): 17 s on one H200.", "RPBE single point, with a search for lower electronic states, in the DFT code (162 atoms): 19 s on one H200.", "r²SCAN single point, with a search for lower electronic states, in the DFT code, 5 runs (81 to 82 atoms): 350 to 1,269 s each on 8 vCPUs (AMD EPYC, AMD EPYC 9755, Intel Xeon, Intel Xeon 6975P-C).", "PBEsol single point, with a search for lower electronic states, in the DFT code, 4 runs (81 to 82 atoms): 134 to 253 s each on 8 vCPUs (AMD EPYC, AMD EPYC 9755).", "RPBE single point, with a search for lower electronic states, in the DFT code, 4 runs (81 to 82 atoms): 151 to 227 s each on 8 vCPUs (AMD EPYC, AMD EPYC 9755).", "r²SCAN relaxation (82 atoms): 84 s on 8 vCPUs (AMD EPYC).", "rev-vdW-DF2 stresses of the perfect crystal, for its lattice, in the DFT code (3 atoms): 36 s on 16 vCPUs (Intel Xeon).", "rev-vdW-DF2 single point, with a search for lower electronic states, in the DFT code, 2 runs (81 to 82 atoms): 183 to 249 s each on 8 vCPUs (AMD EPYC, Intel Xeon).", "r²SCAN relaxation (433 atoms): 38 s on one H100.", "rev-vdW-DF2 single point, with a search for lower electronic states, in the DFT code, 2 runs (432 to 433 atoms): 29 to 45 s each on one H100."]}